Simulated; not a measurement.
{"material": "amorphous Al₅₂Si₄₈ oxide", "family": "silicate, aluminate and oxynitride glasses", "design": {"Al": 52, "Mg": 0, "Sr": 0, "La": 0, "Y": 0, "Sc": 0, "Ta": 0, "Ti": 0, "nitrogen": 0}, "nominal_atomic_percent": {"Al": 18.98, "Si": 17.52, "O": 63.5}, "method": "One small cell of this glass, which a learned potential quenched from the melt. r²SCAN in the DFT code relaxed the atoms without spin, in a cell whose volume the potential had set, and HSE06 was run on the result. A gap lies between a cell's highest filled and lowest empty levels at Γ, so tail and defect states count. The formation energy is from the elements' crystals and O₂ and N₂ molecules, with no correction. The quench is many orders of magnitude faster than any real melt's, and the glass has no hydrogen or pores, so a deposited film may be denser or lighter. This composition may crystallise or unmix when it is really melted.", "check_against_measurements": "None of these values has been checked against measurements.", "atoms_in_the_cell": {"Al": 16, "O": 52, "Si": 14}, "shows_crystalline_order": false, "formation_energy_ev_per_atom": -2.988, "r2scan_gap_ev": 4.442, "hse06_gap_ev": 5.553, "relaxation": {"converged": true, "steps": 6, "energy_change_ev": -0.078, "largest_force_left_ev_per_angstrom": 0.06}, "structure_from_the_learned_potential": {"cubic_cell_side_angstrom": 10.298, "positions_angstrom": {"Al": [[2.386, 3.603, 8.586], [3.582, 9.031, 9.919], [0.235, 3.876, 6.255], [1.992, 2.297, 1.331], [0.077, 0.17, 2.787], [8.713, 6.335, 7.126], [9.422, 9.069, 5.727], [7.268, 10.02, 3.333], [4.744, 5.156, 3.121], [6.866, 2.757, 2.028], [2.215, 9.562, 4.876], [0.856, 6.969, 5.996], [2.134, 2.145, 4.311], [0.223, 2.459, 9.147], [7.066, 7.278, 4.379], [2.644, 6.82, 3.211]], "O": [[1.714, 9.022, 0.071], [5.902, 3.849, 6.234], [0.937, 0.889, 8.879], [2.869, 0.119, 6.208], [3.613, 1.749, 1.626], [3.848, 1.972, 4.235], [0.022, 4.97, 2.898], [7.898, 9.833, 1.735], [1.511, 6.202, 4.449], [3.858, 7.569, 9.09], [5.14, 1.179, 6.809], [3.007, 4.967, 3.188], [8.111, 3.607, 2.784], [1.948, 6.949, 1.668], [5.308, 3.566, 2.62], [7.627, 7.877, 10.251], [8.029, 6.236, 3.434], [10.038, 5.524, 6.272], [4.751, 6.165, 7.033], [1.593, 3.68, 5.117], [0.705, 3.524, 7.866], [1.523, 3.018, 2.853], [6.593, 2.571, 0.357], [7.158, 1.664, 5.401], [4.335, 9.148, 1.224], [3.082, 5.113, 8.699], [1.405, 0.573, 3.937], [10.16, 7.086, 0.116], [8.434, 5.888, 8.74], [5.543, 5.867, 4.522], [7.189, 0.237, 9.561], [3.129, 2.366, 7.701], [0.781, 8.607, 5.159], [1.619, 3.107, 10.147], [8.395, 5.476, 1.024], [9.557, 7.822, 6.903], [7.219, 6.356, 6.14], [8.005, 8.811, 4.652], [9.523, 9.606, 10.023], [3.263, 8.536, 3.71], [7.093, 2.413, 8.009], [9.372, 0.409, 6.226], [0.199, 8.831, 2.222], [9.42, 2.918, 5.411], [8.975, 2.27, 9.772], [5.973, 8.641, 3.43], [6.109, 1.246, 2.844], [0.775, 0.913, 1.246], [4.47, 6.772, 2.427], [8.911, 0.798, 3.683], [2.236, 7.001, 7.034], [3.716, 0.033, 8.803]], "Si": [[0.845, 7.894, 1.082], [8.77, 1.494, 5.226], [8.633, 6.566, 10.17], [0.651, 10.282, 10.125], [3.434, 6.499, 7.989], [6.273, 2.281, 6.634], [4.615, 2.015, 2.841], [8.73, 5.083, 2.58], [1.421, 4.604, 3.663], [7.443, 1.873, 9.496], [7.975, 9.452, 0.193], [3.652, 0.873, 7.438], [4.581, 8.394, 2.598], [5.811, 5.449, 6.099]]}}, "structure_relaxed_by_dft": {"cubic_cell_side_angstrom": 10.298, "positions_angstrom": {"Al": [[2.373, 3.625, 8.592], [3.597, 9.038, 9.903], [0.221, 3.874, 6.257], [1.989, 2.293, 1.333], [0.088, 0.169, 2.779], [8.704, 6.337, 7.144], [9.423, 9.085, 5.752], [7.276, 10.007, 3.333], [4.732, 5.157, 3.105], [6.868, 2.771, 1.981], [2.211, 9.566, 4.894], [0.842, 6.974, 5.994], [2.153, 2.148, 4.333], [0.22, 2.444, 9.159], [7.08, 7.261, 4.405], [2.632, 6.827, 3.205]], "O": [[1.708, 9.02, 0.065], [5.927, 3.836, 6.266], [0.937, 0.879, 8.865], [2.85, 0.184, 6.2], [3.607, 1.735, 1.635], [3.877, 2.038, 4.245], [0.025, 4.96, 2.892], [7.869, 9.817, 1.728], [1.498, 6.207, 4.438], [3.886, 7.586, 9.066], [5.155, 1.174, 6.848], [2.995, 4.974, 3.173], [8.102, 3.602, 2.779], [1.96, 6.954, 1.649], [5.31, 3.583, 2.566], [7.634, 7.862, 10.252], [8.061, 6.235, 3.46], [10.026, 5.523, 6.277], [4.726, 6.137, 7.015], [1.595, 3.692, 5.126], [0.683, 3.508, 7.869], [1.543, 3.016, 2.868], [6.581, 2.554, 0.32], [7.154, 1.644, 5.393], [4.34, 9.142, 1.227], [3.024, 5.155, 8.706], [1.414, 0.585, 3.942], [10.159, 7.066, 0.131], [8.446, 5.851, 8.752], [5.552, 5.831, 4.518], [7.193, 0.208, 9.548], [3.128, 2.406, 7.686], [0.771, 8.617, 5.16], [1.614, 3.108, 10.151], [8.37, 5.463, 1.034], [9.549, 7.818, 6.904], [7.205, 6.359, 6.149], [8.003, 8.813, 4.665], [9.531, 9.587, 10.051], [3.254, 8.533, 3.714], [7.177, 2.378, 7.985], [9.388, 0.433, 6.224], [0.208, 8.82, 2.248], [9.412, 2.923, 5.392], [8.989, 2.22, 9.822], [5.964, 8.645, 3.437], [6.105, 1.268, 2.83], [0.773, 0.913, 1.239], [4.458, 6.775, 2.438], [8.906, 0.793, 3.675], [2.241, 7.042, 7.007], [3.709, 0.063, 8.811]], "Si": [[0.846, 7.896, 1.085], [8.763, 1.501, 5.214], [8.633, 6.556, 10.175], [0.65, 10.278, 10.111], [3.423, 6.519, 7.974], [6.29, 2.267, 6.641], [4.621, 2.037, 2.837], [8.731, 5.075, 2.579], [1.419, 4.6, 3.665], [7.46, 1.836, 9.489], [7.976, 9.434, 0.186], [3.649, 0.907, 7.444], [4.578, 8.395, 2.601], [5.807, 5.436, 6.103]]}}, "run_times": ["a learned potential's quench at 7 K/ps in LAMMPS, 4 melts to a run, 4 runs (400 atoms): 4,923 to 5,080 s each on 4 vCPUs (AMD EPYC).", "a learned potential's quench of 6 small cells in LAMMPS (82 atoms): 286 s on 4 vCPUs (AMD EPYC).", "r²SCAN relaxation, 6 runs (77 to 82 atoms): 20 to 50 s each on 16 vCPUs (AMD EPYC, Intel Xeon).", "r²SCAN single point, 6 runs (77 to 82 atoms): 5 to 10 s each on 16 vCPUs (AMD EPYC).", "HSE06 single point, 6 runs (77 to 82 atoms): 12 to 30 s each on 16 vCPUs (AMD EPYC, Intel Xeon)."]}